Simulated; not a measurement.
{"formula": "P2O3", "space_group": "P2_1/c", "property": "effective masses", "method": {"name": "r²SCAN+rVV10 without spin–orbit coupling or phonons, as the bare bands' conductivity masses, averaged over each edge's carriers at 300 K", "program": "The DFT code and BoltzTraP2 26.3.1", "known_error": "In our tests against HSE06 with spin–orbit coupling, r²SCAN's mean masses were 8% off for the electrons of 12 semiconductors and 13% off for the holes of nine, which were mostly too light."}, "notes": ["The layers lie in the ab plane.", "A carrier's mass is the harmonic mean over directions.", "The distance to the next band is the least at one k-point, among the states within 0.1 eV of the edge.", "Coordinates of k are in the reciprocal axes of the conventional cell.", "The remaining notes are on the crystal's structure and ground state.", "The gap in r²SCAN+rVV10 is typically 20 to 30% too narrow, by our tests."], "values": {"electron_mass_mₑ": 2.2, "electron_masses_by_direction_mₑ": {"at 19° from a": 1.6, "at 19° from the normal to the ab plane": 2.3, "along b": 3.4}, "electron_mass_within_layers_mₑ": 2.2, "electron_density_of_states_mass_mₑ": 3.8, "effective_density_of_conduction_states_at_300_K_per_cm3": 1.9e+20, "conduction_bottom_at": "near k = (0.32, 0, −0.47)", "distance_to_the_next_conduction_band_eV": 0.0, "hole_mass_mₑ": 1.6, "hole_masses_by_direction_mₑ": {"at 11° from [101]": 1.3, "along b": 1.7, "at 7° from [10−1]": 2.1}, "hole_mass_within_layers_mₑ": 1.8, "hole_density_of_states_mass_mₑ": 1.7, "effective_density_of_valence_states_at_300_K_per_cm3": 5.3e+19, "valence_top_at": "zone-boundary point k = (0.5, 0, 0)", "distance_to_the_next_valence_band_eV": 0.14}, "structure": {"cell": {"a": 7.498, "b": 4.388, "c": 9.955, "beta": 116.11}, "sites": [["P", "4e", 0.017, 0.2131, 0.8609], ["P", "4e", 0.3947, 0.5438, 0.2886], ["O", "4e", 0.0904, 0.0028, 0.2922], ["O", "4e", 0.1889, 0.6554, 0.1433], ["O", "4e", 0.4723, 0.1511, 0.6823]], "relaxed_in": "r²SCAN+rVV10", "starting_structure": "a guess, made by putting other elements into another crystal's structure, and relaxing or resizing it with learned potentials"}, "ground_state": {"method": "r²SCAN+rVV10", "program": "dft", "energy_above_hull_meV_per_atom": 167, "magnetic_order": "none"}, "notes_on_the_results": {"notes": ["The remaining notes are on the crystal's structure and ground state.", "The crystal's relaxation began in space group P2_1/c with 40 atoms in the primitive cell, and ended within 0.03 Å of a smaller cell in that group."]}, "run_times": {"this_property": ["r²SCAN+rVV10 single point with band energies, 6 runs (20 atoms, 36 k-points): from 4 s (bands at 59 k-points) to 13 s (bands at 259 k-points) on 16 vCPUs, summing to 46 s.", "r²SCAN+rVV10 single point with band energies (20 atoms, 36 k-points, bands at 1 k-point): 13 s on 4 vCPUs (Intel Xeon).", "BoltzTraP2, band interpolation and Boltzmann transport (20 atoms, 7 bands, 585 irreducible k-points): 36 s on 4 vCPUs (AMD EPYC).", "Together these used 16 vCPU-minutes."]}}